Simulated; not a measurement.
{"reaction": "MoH2Cp2 + SiH3OSiOSiH3 → MoH(SiH(OSiH3)2)Cp2", "site": "SiH3OSiOSiH3 stands for a twofold Si, which is a silylene. The surface is silica.", "what": "Insertion. It breaks Mo–H, and makes Mo–Si and Si–H.", "abbreviations": {"Cp": "cyclopentadienyl, C5H5"}, "about": "In area-selective deposition, unwanted growth often starts at a few sites or flaws of the surface that should stay bare. This is one first reaction at such a site, of a precursor, a fragment of one, an inhibitor, a co-reactant or a by-product. The second reactant is a small molecule that stands for one site of a surface, and its other groups only cap the bonds that would go on into the solid. It's free in the gas, so it lacks the solid's stiffness, crowding and neighbouring sites, and a cap that bends round and binds can set a value or a trend. Each molecule is taken as a monomer, though some dimerise, as many of Al's do. The entropies and rates are those of two free molecules, so they don't give a chance of sticking to a surface. The reaction was listed by rule, so the same pair may react faster in another way, and its molecules may never have been made. A complex may be held by a cap, and needn't be the lowest. Formulas show which atoms were joined at the start, and no multiple bonds.", "method": {"program": "PySCF 2.15.1, in Gaussian basis sets with density fitting. Elements beyond Kr have scalar-relativistic core potentials, and lighter ones no relativity.", "search": "The learned potential OrbMol-v2 searched each molecule's shapes, conformers and spins. It sought the path from random guesses with the bonds half made, and by drawing the free molecules together, and followed each saddle down on both sides. Isomers of one complex are taken to interconvert freely.", "structures": "The lowest few forms of each molecule and the lowest path's saddles were relaxed in ωB97X-D3(BJ), in def2-TZVP with def2-SVP on C and H. So were that path's intermediates, and the reactants' complex and the deepest one where the potential binds them by over 34 kJ/mol, in one whole spin. That functional also gave the harmonic vibrations (by finite differences), the dipoles, the Mayer bond orders and the Hirshfeld charges, whose free atoms are spherical, spin-restricted Hartree–Fock ones.", "energies": "Single points on those structures in def2-TZVPD, with no counterpoise correction. ωB97M-V is the main method, and each molecule has the spin that is lowest in it. Open shells are unrestricted, and so is a singlet saddle, pair's complex or molecule with a partly filled d shell, where ωB97X-D3(BJ) finds that lower. Those states were tested for stability only in that functional, from which the others start. The d⁰ molecules of Cr, Ru and Os were tested too, unless a doubt says otherwise, but are taken as open shells only where all four functionals prefer that by 8 kJ/mol or more, since exact exchange favours it. Other singlet molecules are restricted and untested. r²SCAN has no exact exchange, and usually puts barriers too low. Spin–orbit coupling is left out, but for the levels of free O, OH and halogen atoms, which are from separate first-order PBE0 runs in our DFT code.", "thermal_terms": "Ideal gases at 1 bar, of rigid rotors with unscaled harmonic vibrations, each in one conformer. The entropy of modes under about 100 cm⁻¹ is damped by Grimme's formula. All the methods share these terms.", "rates": "Transition-state theory from the free reactants over each saddle, with Eckart's tunnelling. That is in series with their meeting, as hard spheres 5 Å across, and with the products' parting, by detailed balance with such a meeting (or for a single product, with its falling apart at kT/h). They're forward rates, in the limit of high pressure, with any complex in a steady state. An error of 10 kJ/mol changes one eightfold at 300 °C. The shared entropies' error can be tenfold too, and isn't in the spread."}, "known_errors": ["Against measurements on small molecules, ωB97M-V missed three of our five marks. Its reaction enthalpies are off by 7 kJ/mol on average (8%) in 27 cases with no transition metal, which passed, and by 20 (24%) in 14 with one, which missed. Its 16 rates of abstraction are off threefold on average, which passed. Its 12 other rates are off twentyfold, and their changes between like cases by 106%, which missed. The worst are its only two of transition metals: Ti(NMe2)4 with NH3 is ten million times too slow, for no known reason, and Fe(CO)4 with H2, which changes spin, 20,000 times too fast. Its 20 activation energies are off by 7 kJ/mol (42%), which missed. In that order CCSD(T), which lacks that Ti case, is off by 6%, 16%, elevenfold, eightfold and 21%. Four more cases have no calculated rate. Nearly all the rates are of silanes and germanes, and none is of Mo, W, Ru, Rh or Ir, nor of an exchange between centres, a silylation, an addition to an oxo or a transfer of O.", "In 47 random cases with a rate, most of them small, a separate search from other random starts gave one over ten times higher in 1 (2%), by 300,000 times, and over ten times lower in 2.", "DFT refines only the potential's lowest saddle for a stage, unless that fails. ", "No site's model was checked against a measurement on a surface. So a small difference between two sites may be chance."], "molecules": {"MoH2Cp2": {"spin": "singlet", "reacting_bonds": ["Mo–H 1.67 Å, order 0.84"], "charges_e": ["Mo +0.35"], "dipole_D": 1.38, "symmetry_number": 2}, "SiH3OSiOSiH3": {"spin": "singlet", "dipole_D": 1.32, "symmetry_number": 2}, "MoH(SiH(OSiH3)2)Cp2": {"spin": "singlet", "reacting_bonds": ["Mo–Si 2.46 Å, order 0.87", "Si–H 1.49 Å, order 0.94"], "charges_e": ["Mo +0.32", "Si +0.29"], "dipole_D": 4.33, "symmetry_number": 1}}, "the_parted_bond_in_the_product": "Mo–H 3.35 Å, order 0.00", "reaction_enthalpy_at_298_K_kJ_mol": {"ωB97M-V": -187.9, "PW6B95-D3(BJ)": -199.6, "PBE0-D3(BJ)": -205.0, "r²SCAN-D4": -198.4, "range": "17.1 kJ/mol, 9% of their mean size", "signs": "agree"}, "of_which_zero_point_kJ_mol": 10.5, "reaction_entropy_at_298_K_J_mol_K": -191.7, "ωB97M-V_reaction_free_energy_at_1_bar_kJ_mol": {"100 °C": -115.9, "200 °C": -96.2, "300 °C": -76.6, "400 °C": -57.0}, "paths": [{"whole_spin": "singlet", "tries": 614, "path": "The lowest found. A lower one may exist.", "stages": [{"imaginary_mode_cm-1": "218i", "enthalpy_over_the_free_reactants_at_298_K_kJ_mol": {"ωB97M-V": 9.3, "PW6B95-D3(BJ)": -7.2, "PBE0-D3(BJ)": -14.1, "r²SCAN-D4": -20.2, "range": "29.5 kJ/mol, 232% of their mean size", "signs": "differ"}, "of_which_zero_point_kJ_mol": 1.3, "entropy_at_298_K_J_mol_K": -180.8, "parting": ["Mo–H 2.05 Å, order 0.27"], "forming": ["Mo–Si 2.25 Å, order 1.24", "Si–H 1.55 Å, order 0.68"], "other_bonds_between_the_two": ["C–Si 2.62 Å, order 0.17"], "charge_on_the_first_reactants_atoms_e": 0.03, "structure_Å": "Mo 0.00 0.00 0.00; C -0.13 -2.17 0.73; H -1.01 -2.71 1.10; C 0.82 -1.51 1.55; H 0.73 -1.34 2.63; C 1.91 -1.10 0.73; H 2.79 -0.57 1.07; C 1.63 -1.52 -0.59; H 2.27 -1.35 -1.45; C 0.34 -2.15 -0.62; H -0.13 -2.63 -1.47; C 2.27 1.64 -0.81; H 3.31 1.49 -0.53; C 1.24 2.21 0.02; H 1.39 2.70 0.98; C 0.03 2.22 -0.72; H -0.87 2.74 -0.43; C 0.24 1.45 -1.91; H -0.46 1.35 -2.74; C 1.66 1.16 -1.97; H 2.15 0.62 -2.78; H -1.85 0.81 -0.36; H -0.52 0.47 1.53; Si -4.41 -2.42 -0.57; H -4.25 -3.37 0.56; H -5.55 -1.51 -0.30; H -4.67 -3.18 -1.82; O -3.01 -1.57 -0.81; Si -2.16 -0.60 0.19; O -3.11 -0.56 1.53; Si -2.83 0.03 3.04; H -2.55 1.49 3.01; H -1.69 -0.69 3.68; H -4.06 -0.22 3.83"}], "lowest_complexes_found": [{"what": "the reactants' complex", "enthalpy_over_the_free_reactants_at_298_K_kJ_mol": {"ωB97M-V": -39.5, "PW6B95-D3(BJ)": -49.4, "PBE0-D3(BJ)": -50.7, "r²SCAN-D4": -46.0, "range": "11.2 kJ/mol, 24% of their mean size", "signs": "agree"}, "entropy_at_298_K_J_mol_K": -179.6, "parting": ["Mo–H 1.69 Å, order 0.69"], "forming": ["Mo–Si 3.29 Å, order 0.26", "Si–H 2.05 Å, order 0.18"], "charge_on_the_first_reactants_atoms_e": 0.25}]}], "rates": {"°C": [100, 200, 300, 400], "log10_rate_constant_cm3_per_molecule_and_s": {"ωB97M-V": [-17.2, -16.9, -16.6, -16.4], "PW6B95-D3(BJ)": [-14.9, -15.0, -15.1, -15.1], "PBE0-D3(BJ)": [-14.0, -14.3, -14.5, -14.6], "r²SCAN-D4": [-13.1, -13.6, -13.9, -14.1], "range": [4.1, 3.3, 2.7, 2.3]}, "ωB97M-V_log10_chance_per_collision": [-7.6, -7.3, -7.1, -6.9], "ωB97M-V_limited_at_300_°C_by": "a saddle", "ωB97M-V_tunnelling_factor_at_the_highest_saddle": [1.0, 1.0, 1.0, 1.0]}, "run_times": ["search over shapes, conformers and spins, with the learned potential OrbMol-v2, 2 runs (11 to 23 atoms): 52 to 127 s each on 4 vCPUs (AMD EPYC, Intel Xeon).", "ωB97X-D3(BJ) relaxations and vibrations, and single points in four functionals, in PySCF, 2 runs (11 to 23 atoms): 578 to 2,501 s each on 8 vCPUs (AMD EPYC).", "search over shapes, conformers and spins, with the learned potential OrbMol-v2 (34 atoms): 442 s on 16 vCPUs (AMD EPYC).", "ωB97X-D3(BJ) relaxations and vibrations, and single points in four functionals, in PySCF (34 atoms): 6,367 s on 32 vCPUs (AMD EPYC).", "search for a reaction's path, with the learned potential OrbMol-v2, 2 runs (34 atoms): 7,975 to 9,066 s each on 16 vCPUs (AMD EPYC).", "ωB97X-D3(BJ) saddle search and vibrations, and single points in four functionals, in PySCF (34 atoms): 11,327 s on 32 vCPUs (Intel Xeon).", "ωB97X-D3(BJ) relaxation of a complex, its vibrations, and single points in four functionals, in PySCF (34 atoms): 6,919 s on 32 vCPUs (AMD EPYC)."]}